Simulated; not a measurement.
{"material": "Fm-3m Au(100) on Pnma CaZrO₃(010)", "family": "metals on semiconductors and insulators", "design": {"substrate": "CaZrO3", "film": "Au", "fit": 1}, "method": "One abrupt interface between two stoichiometric slabs in vacuum, at 0 K, with the film strained to the substrate. Indices are on the axes of each space group's standard setting. Each crystal was relaxed beforehand in r²SCAN+rVV10 in VASP. The learned potential PET-MAD ranked its faces and endings, and with D3 chose the arrangement, and but for magnetic metals and some other magnets set the film's thinning and inner displacements and each slab's far face, which DFT holds as they are. r²SCAN+rVV10 in our DFT code (PAW, 480 eV, dipole correction) relaxed up to 6 Å on each side of the interface, and the same atoms of each slab alone, for up to three pairs of endings. The values are those of the pair with the highest work of separation less the cost of its two cuts, which is the potential's less what the bare slabs gain in DFT. Band edges are those of the unstrained bulk crystals in HSE06, plus any spin–orbit shift from r²SCAN in VASP, lined up by the atoms' potentials in each slab's middle, and followed to the interface along any field there.", "check_against_measurements": {"summary": "The barriers were compared with published measurements on 249 pairs, whatever face was measured and with a pair's two barriers related by its measured gap, and were 0.45 eV off for electrons and 0.53 for holes (root mean square), with the largest misses on wide gaps. Their differences between two substrates under one metal beat predicting none, though for electrons only narrowly without the gaps of over 5 eV, but those between two metals on one substrate didn't: they were 0.44 eV off against 0.38, though 70% of those measured at 0.2 eV or more had the right sign. The works were compared with those of 62 pairs, mostly from liquid drops on ceramics or glass and then raised by 28% (the median by which the solid metals' calculated surface energies exceed their liquids' measured surface tensions), and were 0.76 J/m² too high on average, most of all on nitrides, SiC and diamond, and their differences were worse than predicting none (1.04 against 0.54 J/m²). The dipole is unchecked. Where two metals' barriers were calculated to differ by 0.65 eV or more, the measured difference was typically a third of that, so a ranking of metals is the calculation's, and may not hold in real contacts. The 25 electron barriers that were calculated at 0.6 eV or less, with 1.5 eV or more for holes, were 0.5 eV too low on average. About a fifth of the library was added after this comparison: most of its magnets, ordered alloys and semimetals, every crystal of over 24 atoms, and those with Pr, Nd or a noble gas. Eleven electron barriers with those metals, seven of them Cr's, were then 0.77 eV off, or 0.43 without Cr on BN, which was 2.2 eV too low. Three more were stopped unfinished.", "properties": {"electron barrier": {"bar": "missed, with an error in a change of substrate of 0.63 eV, against a bar of 0.40 and 1.31 for predicting no change", "least_change_taken_as_resolved": "0.65 eV"}, "hole barrier": {"bar": "missed, with an error in a change of substrate of 0.80 eV, against a bar of 0.40 and 1.71 for predicting no change", "least_change_taken_as_resolved": "0.8 eV"}}, "failed": {"a barrier's change between two metals on one substrate": "an error of 0.44 eV, against a bar of 0.40 and 0.38 for predicting no change", "work of separation": "an error in a change of 1.04 J/m², against a bar of 0.45 and 0.54 for predicting no change"}}, "warnings": ["Nothing tests how far the two crystals would react in time, or whether this interface could be grown. Other faces, endings or oxygen contents can give very different values."], "caution": "Some of these results are doubtful; see the notes after them.", "substrate": {"formula": "CaZrO3", "space_group": "Pnma", "lattice_lengths_A": [5.766, 7.999, 5.572], "face": "(010)", "cells_in_the_ending": 1, "outer_planes_before_relaxing": "O₂, Zr₂ at 0.5 Å, O₂ at 0.9 Å, Ca₂O₂ at 2.5 Å", "on_the_relaxed_bare_face": "each element's outermost atom lies at a depth of 0.0 Å for O, 0.4 Å for Zr and 2.2 Å for Ca", "hse06_gap_eV": 5.63, "r2scan_rvv10_gap_without_spin_orbit_coupling_eV": 4.57, "spin_orbit_coupling_included": true, "bare_ionisation_energy_eV": 7.04, "bare_electron_affinity_eV": 1.41}, "film": {"formula": "Au", "space_group": "Fm-3m", "lattice_lengths_A": [4.112, 4.112, 4.112], "face": "(100)", "cells_in_the_ending": 1, "outer_planes_before_relaxing": "Au, Au at 2.1 Å", "note": "The lattice lengths are the unstrained crystal's, and the bare levels the strained film's.", "bare_work_function_eV": 5.13}, "fit": "4 cells of Au(100) on 1 of CaZrO₃(010), with [01-1] along [001], in 32.1 Å² and 74 atoms; the film is strained by −0.9% and −4.2% in the plane and +3.8% along its normal", "values": {"electron_barrier_eV": 2.66, "hole_barrier_eV": 2.97, "work_of_separation_J_per_m2": 1.09, "shortest_distance_across_A": 2.33, "interface_dipole_eV": 1.06}, "standard_errors": {}, "definitions": {"electron_barrier_eV": "The substrate's conduction edge less the Fermi level.", "hole_barrier_eV": "The Fermi level less the substrate's valence edge.", "work_of_separation_J_per_m2": "The energy to part the interface into two relaxed slabs, with the film still strained.", "shortest_distance_across_A": "The shortest distance between an atom of the substrate and one of the film.", "interface_dipole_eV": "How far joining raises the film's levels against the substrate's, from where a common vacuum level puts them."}, "search": ["the learned potential PET-MAD, with D3's dispersion, relaxed 32 placings of 2 pairs of endings, and has a work of separation of 1.10 J/m² for this one", "CaZrO₃ ends, before relaxing and in one cell of its face, in O₂, Zr₂ at 0.5 Å, O₂ at 0.9 Å, Ca₂O₂ at 2.5 Å"], "other_endings": ["in the same DFT with CaZrO₃ ending in Ca₂O₂, O₂ at 1.5 Å, Zr₂ at 2.0 Å, O₂ at 2.5 Å, which ranks 0.15 J/m² behind: electron barrier 2.81 eV, hole barrier 2.83 eV, dipole +2.10 eV and work of separation 0.94 J/m², with a bare ionisation energy of 5.85 eV for CaZrO₃ and Au–O nearest across (its joined cell's furthest atom, of Ca, moved 0.21 Å)"], "bonding": "shortest distance across 2.33 Å (Au–O, the film's atom first); contacts within 1.17 times their covalent radii and 0.7 Å of both atoms' shortest: Au–O 6.2 per nm² at 2.33 Å, Au–Zr 12.5 per nm² at 3.18–3.46 Å", "structure": {"cell_A": [[5.572, 0.0, 0.0], [0.0, 5.766, 0.0], [0.0, 0.0, 44.8]], "symbols": "Ca Ca O O O O Zr Zr O O Ca Ca O O O O Zr Zr O O Ca Ca O O O O Zr Zr O O Ca Ca O O O O Zr Zr O O Ca Ca O O O O Zr Zr O O Au Au Au Au Au Au Au Au Au Au Au Au Au Au Au Au Au Au Au Au Au Au Au Au", "substrate_atoms": 50, "positions_from_the_learned_potential_A": [[2.93, 0.35, 6.98], [5.43, 3.23, 6.99], [3.32, 2.58, 6.81], [5.04, 5.46, 6.81], [1.05, 1.76, 8.33], [1.74, 4.64, 8.32], [0.02, 0.01, 8.74], [2.77, 2.89, 8.74], [4.54, 3.95, 9.16], [3.82, 1.06, 9.16], [2.84, 5.46, 10.79], [5.51, 2.58, 10.79], [2.19, 3.13, 10.78], [0.6, 0.25, 10.78], [3.88, 1.15, 12.31], [4.48, 4.03, 12.31], [2.79, 2.88, 12.77], [0.0, 0.0, 12.77], [1.69, 4.61, 13.22], [1.1, 1.73, 13.22], [2.71, 0.3, 14.77], [0.08, 3.18, 14.77], [3.38, 2.64, 14.77], [4.97, 5.53, 14.77], [1.1, 1.73, 16.31], [1.69, 4.61, 16.31], [0.0, 0.0, 16.77], [2.79, 2.88, 16.77], [4.48, 4.03, 17.22], [3.88, 1.15, 17.22], [2.86, 5.46, 18.77], [5.5, 2.58, 18.77], [2.19, 3.12, 18.77], [0.6, 0.24, 18.77], [3.89, 1.16, 20.3], [4.47, 4.04, 20.3], [2.77, 2.87, 20.76], [0.01, 5.75, 20.76], [1.72, 4.64, 21.18], [1.07, 1.76, 21.18], [2.73, 0.24, 22.83], [0.06, 3.12, 22.83], [3.35, 2.65, 22.77], [5.01, 5.53, 22.77], [1.2, 1.56, 24.19], [1.58, 4.44, 24.19], [5.57, 5.75, 24.73], [2.79, 2.86, 24.73], [4.48, 3.96, 24.96], [3.87, 1.08, 24.96], [5.56, 5.43, 37.99], [4.17, 1.11, 35.85], [5.57, 5.44, 33.7], [4.17, 1.12, 31.58], [5.56, 5.44, 29.44], [4.15, 1.12, 27.31], [2.78, 5.43, 37.99], [1.38, 1.11, 35.85], [2.78, 5.44, 33.7], [1.39, 1.12, 31.55], [2.79, 5.44, 29.44], [1.36, 1.1, 27.32], [5.56, 2.55, 37.99], [4.17, 3.99, 35.85], [5.57, 2.56, 33.7], [4.17, 4.0, 31.58], [5.56, 2.55, 29.44], [4.21, 4.01, 27.32], [2.78, 2.55, 37.99], [1.38, 3.99, 35.85], [2.78, 2.56, 33.7], [1.39, 4.0, 31.55], [2.79, 2.56, 29.44], [1.43, 3.99, 27.32]], "relaxed_positions_A": [[2.93, 0.35, 6.98], [5.43, 3.23, 6.99], [3.32, 2.58, 6.81], [5.04, 5.46, 6.81], [1.05, 1.76, 8.33], [1.74, 4.64, 8.32], [0.02, 0.01, 8.74], [2.77, 2.89, 8.74], [4.54, 3.95, 9.16], [3.82, 1.06, 9.16], [2.84, 5.46, 10.79], [5.51, 2.58, 10.79], [2.19, 3.13, 10.78], [0.6, 0.25, 10.78], [3.88, 1.15, 12.31], [4.48, 4.03, 12.31], [2.79, 2.88, 12.77], [0.0, 0.0, 12.77], [1.69, 4.61, 13.22], [1.1, 1.73, 13.22], [2.71, 0.3, 14.77], [0.08, 3.18, 14.77], [3.38, 2.64, 14.77], [4.97, 5.53, 14.77], [1.1, 1.73, 16.31], [1.69, 4.61, 16.31], [0.0, 0.0, 16.77], [2.79, 2.88, 16.77], [4.48, 4.03, 17.22], [3.88, 1.15, 17.22], [2.86, 5.46, 18.77], [5.5, 2.58, 18.77], [2.19, 3.12, 18.77], [0.6, 0.24, 18.77], [3.89, 1.15, 20.3], [4.47, 4.04, 20.31], [2.77, 2.87, 20.75], [0.01, 5.75, 20.75], [1.7, 4.62, 21.2], [1.08, 1.74, 21.2], [2.71, 0.25, 22.82], [0.07, 3.13, 22.82], [3.36, 2.65, 22.77], [4.99, 5.53, 22.77], [1.2, 1.57, 24.21], [1.59, 4.46, 24.21], [5.56, 5.75, 24.71], [2.8, 2.87, 24.71], [4.49, 3.97, 25.01], [3.87, 1.09, 25.01], [5.56, 5.46, 37.95], [4.17, 1.13, 35.81], [5.57, 5.46, 33.66], [4.17, 1.14, 31.56], [5.56, 5.47, 29.43], [4.13, 1.15, 27.32], [2.78, 5.46, 37.95], [1.38, 1.13, 35.81], [2.78, 5.46, 33.66], [1.39, 1.14, 31.54], [2.79, 5.47, 29.44], [1.35, 1.15, 27.33], [5.56, 2.57, 37.95], [4.17, 4.01, 35.81], [5.57, 2.58, 33.66], [4.18, 4.03, 31.56], [5.56, 2.58, 29.44], [4.22, 4.03, 27.32], [2.78, 2.57, 37.95], [1.38, 4.01, 35.81], [2.78, 2.58, 33.66], [1.39, 4.02, 31.54], [2.79, 2.59, 29.43], [1.43, 4.03, 27.33]], "largest_force_eV_per_A": 0.021}, "notes_on_the_results": {"known_limit": "Against measurements of liquid metals on crystals with a gap, this method's works of separation did worse than predicting no change. They are those of ideal, clean faces, and can be many times the measured ones, above all on diamond, SiC and nitrides. "}, "run_times": ["structure search with the learned potential PET-MAD and D3 (74 atoms): 166 s on 16 vCPUs (AMD EPYC).", "r²SCAN+rVV10 potentials and edges of a bulk crystal in our DFT code (20 atoms): 6 s on 16 vCPUs (AMD EPYC).", "HSE06 band edges of a bulk crystal in our DFT code (20 atoms): 22 s on 60 vCPUs (AMD EPYC).", "r²SCAN+rVV10 relaxation of a slab in our DFT code, 5 runs (24 to 74 atoms): 34 to 483 s each on 16 vCPUs (AMD EPYC).", "r²SCAN+rVV10 single point of a slab in our DFT code, 5 runs (24 to 74 atoms): 26 to 230 s each on 16 vCPUs (AMD EPYC, Intel Xeon)."]}